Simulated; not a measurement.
{"material": "P6₃/mmc GaS(0001) on Pnnm InS(101)", "family": "junctions of semiconductors and insulators", "design": {"substrate": "InS", "film": "GaS", "fit": 1}, "method": "One abrupt interface between two stoichiometric slabs in vacuum, at 0 K, with the film strained to the substrate. Indices are on the axes of each space group's standard setting. Each crystal was relaxed beforehand in r²SCAN+rVV10 in VASP. The learned potential PET-MAD ranked its faces and endings, and with D3 chose the arrangement, and but for magnetic metals and some other magnets set the film's thinning and inner displacements and each slab's far face, which DFT holds as they are. r²SCAN+rVV10 in our DFT code (PAW, 480 eV, dipole correction) relaxed up to 6 Å on each side of the interface, and the same atoms of each slab alone, for up to three pairs of endings. The values are those of the pair with the highest work of separation less the cost of its two cuts, which is the potential's less what the bare slabs gain in DFT. Band edges are those of the unstrained bulk crystals in HSE06, plus any spin–orbit shift from r²SCAN in VASP, lined up by the atoms' potentials in each slab's middle, and followed to the interface along any field there.", "check_against_measurements": {"summary": "The valence offsets were compared with published measurements on 103 pairs, whatever face was measured, and the conduction offsets on 40, many of them derived from measured gaps. They were 0.91 and 0.93 eV off (root mean square). Half of the valence offsets were within 0.38 eV, but 19 missed by over 1 eV, and the worst by 3.9 eV. Sorted afterwards, those with a face that is said to be made neutral by a partly filled plane, or with a warning of a field, did no better than predicting no change, and those with a gap of over 6 eV were about 1.2 eV off. The work and the dipole are unchecked. About a fifth of the library was added after this comparison: most of its magnets, ordered alloys and semimetals, every crystal of over 24 atoms, and those with Pr, Nd or a noble gas.", "properties": {"valence offset": {"bar": "missed, with a mean error in a change of 0.92 eV, against a bar of 0.35 and 1.76 for predicting no change", "least_change_taken_as_resolved": "0.95 eV"}, "conduction offset": {"bar": "missed, with a mean error in a change of 0.70 eV, against a bar of 0.35 and 1.42 for predicting no change", "least_change_taken_as_resolved": "0.95 eV"}}}, "warnings": ["Nothing tests how far the two crystals would react in time, or whether this interface could be grown. Other faces, endings or oxygen contents can give very different values."], "substrate": {"formula": "InS", "space_group": "Pnnm", "lattice_lengths_A": [4.488, 10.7, 3.954], "face": "(101)", "cells_in_the_ending": 1, "outer_planes_before_relaxing": "In₂, S₄ at 0.4 Å, In₂ at 0.7 Å, In₂ at 3.0 Å", "on_the_relaxed_bare_face": "each element's outermost atom lies at a depth of 0.0 Å for S and 0.2 Å for In", "hse06_gap_eV": 1.89, "r2scan_rvv10_gap_without_spin_orbit_coupling_eV": 1.48, "spin_orbit_coupling_included": true, "bare_ionisation_energy_eV": 5.75, "bare_electron_affinity_eV": 3.86}, "film": {"formula": "GaS", "space_group": "P6_3/mmc", "lattice_lengths_A": [3.578, 3.578, 15.471], "face": "(0001)", "cells_in_the_ending": 1, "outer_planes_before_relaxing": "S, Ga at 1.1 Å", "on_the_relaxed_bare_face": "each element's outermost atom lies at a depth of 0.0 Å for S and 1.1 Å for Ga", "note": "The lattice lengths are the unstrained crystal's, and the bare levels the strained film's.", "hse06_gap_eV": 2.28, "r2scan_rvv10_gap_without_spin_orbit_coupling_eV": 1.82, "spin_orbit_coupling_included": true, "bare_ionisation_energy_eV": 6.03, "bare_electron_affinity_eV": 3.75}, "fit": "6 cells of GaS(0001) on 1 of InS(101), with [1-100] along [10-1], in 64.0 Å² and 136 atoms; the film is strained by −0.3% and −3.5% in the plane and +1.3% along its normal", "values": {"valence_offset_eV": -0.56, "conduction_offset_eV": -0.17, "work_of_separation_J_per_m2": 0.34, "shortest_distance_across_A": 3.29, "interface_dipole_eV": -0.28, "alignment": "staggered (type II), with the lower conduction edge in GaS and the higher valence edge in InS"}, "standard_errors": {}, "definitions": {"valence_offset_eV": "The film's valence edge less the substrate's.", "conduction_offset_eV": "The film's conduction edge less the substrate's.", "work_of_separation_J_per_m2": "The energy to part the interface into two relaxed slabs, with the film still strained.", "shortest_distance_across_A": "The shortest distance between an atom of the substrate and one of the film.", "interface_dipole_eV": "How far joining raises the film's levels against the substrate's, from where a common vacuum level puts them."}, "search": ["the learned potential PET-MAD, with D3's dispersion, relaxed 32 placings, and has a work of separation of 0.39 J/m² for this one", "InS ends, before relaxing and in one cell of its face, in In₂, S₄ at 0.4 Å, In₂ at 0.7 Å, In₂ at 3.0 Å", "GaS ends, before relaxing and in one cell of its face, in S, Ga at 1.1 Å"], "other_endings": [], "bonding": "shortest distance across 3.29 Å (S–In, the film's atom first); contacts within 1.17 times their covalent radii and 0.7 Å of both atoms' shortest: none", "structure": {"cell_A": [[5.981, 0.0, 0.0], [0.0, 10.7, 0.0], [0.0, 0.0, 57.6]], "symbols": "In In S S S S In In In In S S S S In In In In S S S S In In In In S S S S In In In In S S S S In In In In S S S S In In In In S S S S In In In In S S S S In In S Ga Ga S S Ga Ga S S Ga Ga S S Ga Ga S S Ga Ga S S Ga Ga S S Ga Ga S S Ga Ga S S Ga Ga S S Ga Ga S S Ga Ga S S Ga Ga S S Ga Ga S S Ga Ga S S Ga Ga S S Ga Ga S S Ga Ga S S Ga Ga S", "substrate_atoms": 64, "positions_from_the_learned_potential_A": [[0.28, 9.5, 7.03], [3.27, 6.56, 7.03], [0.6, 3.79, 6.78], [3.59, 1.56, 6.83], [0.74, 7.03, 6.9], [3.73, 9.03, 6.9], [1.13, 1.46, 7.2], [4.13, 3.9, 7.19], [3.43, 9.49, 9.43], [0.43, 6.56, 9.42], [3.76, 3.79, 9.79], [0.76, 1.57, 9.79], [3.87, 7.01, 9.8], [0.88, 9.04, 9.8], [4.21, 1.36, 10.08], [1.22, 4.0, 10.09], [0.69, 9.42, 12.36], [3.68, 6.62, 12.36], [1.05, 3.71, 12.67], [4.04, 1.64, 12.67], [1.17, 6.99, 12.78], [4.16, 9.06, 12.78], [1.53, 1.28, 13.1], [4.52, 4.07, 13.1], [4.06, 9.42, 15.32], [1.07, 6.62, 15.32], [4.41, 3.71, 15.64], [1.42, 1.64, 15.64], [4.54, 6.99, 15.75], [1.55, 9.06, 15.75], [4.9, 1.28, 16.06], [1.91, 4.07, 16.06], [1.44, 9.42, 18.29], [4.43, 6.62, 18.29], [1.8, 3.71, 18.61], [4.79, 1.64, 18.61], [1.93, 6.99, 18.72], [4.92, 9.06, 18.72], [2.28, 1.28, 19.03], [5.27, 4.07, 19.03], [4.81, 9.42, 21.26], [1.82, 6.62, 21.26], [5.17, 3.71, 21.57], [2.17, 1.64, 21.57], [5.29, 6.99, 21.68], [2.3, 9.06, 21.68], [5.65, 1.28, 22.0], [2.66, 4.07, 22.0], [2.14, 9.34, 24.32], [5.13, 6.7, 24.32], [2.44, 3.71, 24.53], [5.44, 1.63, 24.53], [2.58, 6.89, 24.5], [5.57, 9.16, 24.51], [2.87, 1.25, 24.86], [5.86, 4.09, 24.86], [5.17, 9.3, 27.09], [2.18, 6.74, 27.08], [5.58, 3.69, 27.42], [2.59, 1.65, 27.42], [5.67, 6.91, 27.33], [2.68, 9.13, 27.34], [0.07, 1.23, 27.51], [3.06, 4.11, 27.5], [0.35, 1.78, 50.82], [5.35, 3.56, 49.71], [5.35, 3.56, 47.27], [0.35, 1.78, 46.17], [5.35, 3.56, 42.98], [0.35, 1.77, 41.87], [0.35, 1.77, 39.43], [5.36, 3.56, 38.33], [0.34, 1.78, 35.14], [5.35, 3.56, 34.04], [5.37, 3.58, 31.59], [0.34, 1.76, 30.49], [0.35, 5.34, 50.82], [5.35, 7.12, 49.71], [5.35, 7.13, 47.27], [0.35, 5.34, 46.17], [5.35, 7.12, 42.98], [0.35, 5.34, 41.87], [0.35, 5.34, 39.43], [5.36, 7.12, 38.33], [0.34, 5.34, 35.14], [5.35, 7.13, 34.03], [5.35, 7.12, 31.59], [0.36, 5.35, 30.47], [3.34, 3.56, 50.82], [2.36, 5.34, 49.71], [2.36, 5.34, 47.27], [3.34, 3.56, 46.17], [2.36, 5.34, 42.98], [3.34, 3.56, 41.87], [3.35, 3.56, 39.43], [2.37, 5.34, 38.33], [3.33, 3.56, 35.14], [2.36, 5.35, 34.05], [2.35, 5.37, 31.62], [3.33, 3.58, 30.49], [0.35, 8.91, 50.82], [5.35, 10.69, 49.71], [5.35, 10.69, 47.27], [0.35, 8.91, 46.17], [5.35, 10.69, 42.98], [0.35, 8.91, 41.87], [0.35, 8.91, 39.43], [5.36, 10.69, 38.33], [0.34, 8.91, 35.14], [5.35, 10.69, 34.05], [5.34, 10.66, 31.62], [0.34, 8.91, 30.47], [3.34, 7.13, 50.82], [2.36, 8.91, 49.71], [2.36, 8.91, 47.27], [3.34, 7.13, 46.17], [2.36, 8.91, 42.98], [3.34, 7.12, 41.87], [3.35, 7.12, 39.43], [2.37, 8.91, 38.33], [3.33, 7.13, 35.14], [2.36, 8.91, 34.03], [2.36, 8.91, 31.58], [3.33, 7.12, 30.47], [3.34, 10.69, 50.82], [2.36, 1.77, 49.71], [2.36, 1.78, 47.27], [3.34, 10.69, 46.17], [2.36, 1.77, 42.98], [3.34, 10.69, 41.87], [3.35, 10.69, 39.43], [2.37, 1.77, 38.33], [3.33, 10.69, 35.14], [2.36, 1.78, 34.04], [2.38, 1.75, 31.59], [3.35, 10.69, 30.47]], "relaxed_positions_A": [[0.28, 9.5, 7.03], [3.27, 6.56, 7.03], [0.6, 3.79, 6.78], [3.59, 1.56, 6.83], [0.74, 7.03, 6.9], [3.73, 9.03, 6.9], [1.13, 1.46, 7.2], [4.13, 3.9, 7.19], [3.43, 9.49, 9.43], [0.43, 6.56, 9.42], [3.76, 3.79, 9.79], [0.76, 1.57, 9.79], [3.87, 7.01, 9.8], [0.88, 9.04, 9.8], [4.21, 1.36, 10.08], [1.22, 4.0, 10.09], [0.69, 9.42, 12.36], [3.68, 6.62, 12.36], [1.05, 3.71, 12.67], [4.04, 1.64, 12.67], [1.17, 6.99, 12.78], [4.16, 9.06, 12.78], [1.53, 1.28, 13.1], [4.52, 4.07, 13.1], [4.06, 9.42, 15.32], [1.07, 6.62, 15.32], [4.41, 3.71, 15.64], [1.42, 1.64, 15.64], [4.54, 6.99, 15.75], [1.55, 9.06, 15.75], [4.9, 1.28, 16.06], [1.91, 4.07, 16.06], [1.44, 9.42, 18.29], [4.43, 6.62, 18.29], [1.8, 3.71, 18.61], [4.79, 1.64, 18.61], [1.93, 6.99, 18.72], [4.92, 9.06, 18.72], [2.28, 1.28, 19.03], [5.27, 4.07, 19.03], [4.81, 9.42, 21.26], [1.82, 6.62, 21.26], [5.17, 3.71, 21.57], [2.17, 1.64, 21.57], [5.29, 6.99, 21.68], [2.3, 9.06, 21.68], [5.65, 1.28, 22.0], [2.66, 4.07, 22.0], [2.11, 9.35, 24.27], [5.1, 6.7, 24.27], [2.46, 3.69, 24.56], [5.45, 1.65, 24.56], [2.55, 6.91, 24.52], [5.54, 9.14, 24.52], [2.9, 1.22, 24.89], [5.89, 4.12, 24.89], [5.15, 9.28, 27.09], [2.16, 6.77, 27.09], [5.58, 3.68, 27.44], [2.59, 1.66, 27.44], [5.68, 6.92, 27.44], [2.69, 9.13, 27.44], [0.07, 1.22, 27.34], [3.06, 4.13, 27.34], [0.38, 1.78, 50.88], [5.38, 3.56, 49.77], [5.38, 3.56, 47.33], [0.37, 1.78, 46.22], [5.38, 3.56, 43.03], [0.38, 1.77, 41.93], [0.38, 1.77, 39.49], [5.39, 3.56, 38.39], [0.37, 1.78, 35.2], [5.38, 3.56, 34.09], [5.39, 3.58, 31.65], [0.37, 1.76, 30.57], [0.38, 5.34, 50.88], [5.38, 7.13, 49.77], [5.38, 7.13, 47.33], [0.37, 5.34, 46.22], [5.38, 7.12, 43.03], [0.38, 5.34, 41.93], [0.38, 5.34, 39.49], [5.39, 7.12, 38.39], [0.37, 5.34, 35.2], [5.37, 7.13, 34.08], [5.38, 7.13, 31.64], [0.38, 5.34, 30.55], [3.37, 3.56, 50.88], [2.39, 5.34, 49.77], [2.39, 5.34, 47.33], [3.36, 3.56, 46.22], [2.39, 5.34, 43.03], [3.37, 3.56, 41.93], [3.37, 3.56, 39.49], [2.4, 5.34, 38.39], [3.36, 3.56, 35.2], [2.39, 5.34, 34.1], [2.38, 5.36, 31.68], [3.36, 3.57, 30.57], [0.38, 8.91, 50.88], [5.38, 10.69, 49.77], [5.38, 10.69, 47.33], [0.37, 8.91, 46.22], [5.38, 10.69, 43.03], [0.38, 8.91, 41.93], [0.38, 8.91, 39.49], [5.39, 10.69, 38.39], [0.37, 8.91, 35.2], [5.38, 10.69, 34.1], [5.37, 10.68, 31.68], [0.37, 8.92, 30.55], [3.37, 7.13, 50.88], [2.39, 8.91, 49.77], [2.39, 8.91, 47.33], [3.36, 7.13, 46.22], [2.39, 8.91, 43.03], [3.37, 7.12, 41.93], [3.37, 7.12, 39.49], [2.4, 8.91, 38.39], [3.36, 7.13, 35.2], [2.38, 8.91, 34.08], [2.39, 8.91, 31.64], [3.36, 7.12, 30.55], [3.37, 10.69, 50.88], [2.39, 1.78, 49.77], [2.39, 1.78, 47.33], [3.36, 10.69, 46.22], [2.39, 1.77, 43.03], [3.37, 10.69, 41.93], [3.37, 10.69, 39.49], [2.4, 1.77, 38.39], [3.36, 10.69, 35.2], [2.39, 1.78, 34.09], [2.4, 1.76, 31.65], [3.38, 10.69, 30.55]], "largest_force_eV_per_A": 0.051}, "run_times": ["structure search with the learned potential PET-MAD and D3 (136 atoms): 223 s on 16 vCPUs (AMD EPYC).", "r²SCAN+rVV10 potentials and edges of a bulk crystal in our DFT code, 2 runs (8 atoms): 5 to 10 s each on 16 vCPUs (AMD EPYC, Intel Xeon).", "HSE06 band edges of a bulk crystal in our DFT code, 2 runs (8 atoms): 5 to 8 s each on 16 vCPUs (AMD EPYC).", "r²SCAN+rVV10 relaxation of a slab in our DFT code, 3 runs (64 to 136 atoms): 56 to 480 s each on 16 vCPUs (AMD EPYC).", "r²SCAN+rVV10 single point of a slab in our DFT code, 3 runs (64 to 136 atoms): 38 to 105 s each on 16 vCPUs (AMD EPYC)."]}